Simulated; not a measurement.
{"property": "local vibrational modes of a defect", "host": "β-Si₃N₄", "formula": "Si3N4", "defect": "C on a site of Si paired with O on a site of N", "symbol": "C_Si–O_N", "charge": "+1", "space_group_of_the_host": "P6_3/m", "series": ["Local modes of C on a site of Si paired with another defect, in β-Si₃N₄", "Local modes of C_Si–O_N in β-Si₃N₄, by charge", "Local modes of C_Si–O_N(+1) across hosts"], "method": "Every value is calculated by DFT, and not measured, in the plane-wave PAW program VASP 6.6.1, and is in the meta-GGA r²SCAN unless it's under another method's name. The cell has 84 sites, on the lattice of r²SCAN in our DFT code, with one mean-value k-point, a cutoff of 500 eV and the PAW files C_GW_new, N_GW_new, O_GW_new and Si. Its charge has a uniform background, and its forces no correction for that. Each run began with a rough one in PBEsol, from neutral atoms, whose mismatch in charge can set off a BRMIX warning there. The form and spin that it starts from were the lowest at this charge in HSE06, in a search of many sites, shapes and spins in our DFT code, on an earlier build, in which this charge is stable for some Fermi levels. That leaves out states whose carrier spreads into the host's bands. Such a search misses a lower form in about 4% of cases. r²SCAN relaxed that start, and moved each light atom (C#1 and O#2) by ±0.02 Å along three axes. The other force constants began as the perfect supercell's in r²SCAN, with guessed springs for new bonds. Those that a local mode needs were then calculated, by further moves along it, until at least 95% of it lay along calculated moves. That analysis is by our own code. To compare methods, the screened hybrid HSE06 and the GGAs PBEsol and RPBE were each set to relax the defect in that cell, and to move it there along the highest of those modes, up to three (only the highest of a degenerate set), allowing for a small change in their shape. All keep that one lattice. Each method's own would change its values. There is no dispersion term, spin–orbit coupling, temperature or zero-point expansion of the lattice.", "lab_check": "For modes of heavier atoms, r²SCAN passed a check against 45 measured lines in semiconductors, with none in an oxide. It found no mode for one. Its harmonic values of the rest were 2.0% off on average and 9% at worst, and its changes between defects in one host were 8% off, with the right sign in 269 of the 270 that were over 3%. HSE06 was about 2% off, and PBEsol and RPBE 3 to 4% too low. Over both H and heavier atoms, 45 isotope shifts were 4.6% off. Most of the measured lines were read in abstracts, reviews and tables, and no mode in a gap of the host's bands was among them.", "known_error": "In 95 defects in oxides, nitrides and other crystals with wide gaps, a cell of about twice this size changed local modes by 0.5% on average and 2.6% at most, but for one that relaxed otherwise. A 2×2×2 k-mesh changed those of about 120 defects by 0.2% on average and 3% at most. Harder PAW files at 950 eV changed 115 defects' modes by 0.5% on average and 7% at most. Moving every atom changed three defects' by at most 0.2%. A mode near a band's edge can count as local in one cell and not in another, and one can be missed if it's weakly localised, above all in a gap, or if it lies mostly on a displaced neighbour. Under 1,000 cm⁻¹ HSE06's values, which come from its forces, are now and then rough. ", "definitions": "A local mode here lies outside the perfect crystal's phonon bands (over 1% above their top, or in a gap and 2.5% clear of them), and has at least 30% of its kinetic energy on the light atoms and their neighbours. The defect's other atoms may have modes of their own, which are given apart, and only where they were calculated and lie over 2% above the bands. The point group is that of the atoms within about 3 Å of the defect, to 0.05 Å. Modes that it makes degenerate are given as one, at their mean, since the cell's shape and its k-points can split them, and can lower the point group too. Wavenumbers are harmonic unless they're called anharmonic, and are for each element's commonest isotope. Whether a mode shows in infrared absorption or Raman scattering isn't calculated. A light atom's force constants and own wavenumbers are with every other atom held, along its three principal axes, and aren't lines of a spectrum. Its quartiles are those of the wavenumbers among which its kinetic energy along that axis is shared once all atoms move. Inside the host's bands these are rough, since they rest mostly on the perfect crystal's force constants, and are no sharp lines. A small v is a vacancy.", "structure_in_r²SCAN": {"shape": "One C lies 0.68 Å from a 4-fold site of Si, with 3 N at 1.38 to 1.40 Å. One O lies on a 3-fold site of N, with 2 Si at 1.64 to 1.65 Å. Those two atoms are 2.63 Å apart.", "point_group": "Cs", "atoms_Å": {"C#1": "0.000 0.000 0.000", "O#2": "2.167 -1.490 0.002", "N#3": "-0.767 -1.142 -0.002", "N#4": "0.361 0.582 1.226", "N#5": "0.364 0.586 -1.224", "Si#6": "1.831 -3.099 -0.005", "Si#7": "3.606 -0.694 -0.004"}, "largest_force_left_eV/Å": 0.006}, "electrons_in_r²SCAN": {"net_spin_μB": 0, "least_gap_within_one_spin_at_the_k_point_eV": 3.44, "energies_of_other_net_spins_above_it_unrelaxed_eV": {"2 μB": 3.64}}, "top_of_the_host's_phonon_bands_in_r²SCAN": "1121 cm⁻¹, from the force constants of a perfect cell of 168 sites. Those lack the long-range field of the longest longitudinal optical waves, which may lie higher, or in a gap. Without that field a gap among the optical bands can also close, and a mode in it then isn't listed.", "local_modes": [{"r²SCAN_wavenumber_cm⁻¹": 1286, "degeneracy": 1, "lies": "15% above the host's phonon bands", "motion": "It mainly stretches N#3–C#1.", "shares_of_its_kinetic_energy": {"C#1": 0.62, "N#3": 0.23, "N#4": 0.03, "N#5": 0.03}, "moves_for_a_longest_of_1": {"C#1": "0.49 0.87 0.01", "N#3": "-0.34 -0.45 0.00", "N#4": "-0.06 -0.18 -0.04", "N#5": "-0.06 -0.18 0.02"}, "changes_of_bonds_with_those_moves": {"C#1–N#3": 1.56, "C#1–N#4": -0.62, "C#1–N#5": -0.59}, "direction_of_C#1's_move": "89° from the c axis", "isotopes_in_r²SCAN": [{"change": "¹³C in place of ¹²C at C#1", "wavenumber_cm⁻¹": 1255, "shift_cm⁻¹": -30.8}, {"change": "¹⁵N in place of ¹⁴N at N#3", "wavenumber_cm⁻¹": 1277, "shift_cm⁻¹": -9.5}], "by_method_cm⁻¹": {"r²SCAN": 1286, "HSE06": 1317, "PBEsol": 1291, "RPBE": 1284}, "methods'_range_as_%_of_their_mean": 2.5}, {"r²SCAN_wavenumber_cm⁻¹": 1209, "degeneracy": 1, "lies": "8% above the host's phonon bands", "shares_of_its_kinetic_energy": {"C#1": 0.6, "N#4": 0.1, "N#5": 0.1, "N#3": 0.04}, "moves_for_a_longest_of_1": {"C#1": "-0.01 -0.02 1.00", "N#3": "0.00 0.00 -0.24", "N#4": "-0.07 -0.04 -0.36", "N#5": "0.07 0.05 -0.36"}, "changes_of_bonds_with_those_moves": {"C#1–N#4": -1.22, "C#1–N#5": 1.24}, "direction_of_C#1's_move": "1° from the c axis", "isotopes_in_r²SCAN": [{"change": "¹³C in place of ¹²C at C#1", "wavenumber_cm⁻¹": 1181, "shift_cm⁻¹": -27.5}], "by_method_cm⁻¹": {"r²SCAN": 1209, "HSE06": 1238, "PBEsol": 1224, "RPBE": 1213}, "methods'_range_as_%_of_their_mean": 2.4}, {"r²SCAN_wavenumber_cm⁻¹": 758, "degeneracy": 1, "lies": "in the gap between the host's phonon bands, from 735 to 854 cm⁻¹, but so near them that the longest longitudinal optical waves, which the cell lacks, may reach it", "shares_of_its_kinetic_energy": {"C#1": 0.15, "Si#7": 0.11, "Si#6": 0.11, "O#2": 0.1, "N#5": 0.06, "N#4": 0.06, "N#3": 0.04}, "moves_for_a_longest_of_1": {"C#1": "-0.96 0.27 0.01", "O#2": "-0.55 0.42 0.01", "N#3": "0.01 -0.49 0.01", "N#4": "0.41 0.00 -0.41", "N#5": "0.41 0.03 0.42", "Si#6": "0.01 -0.55 0.01", "Si#7": "0.51 0.23 -0.02"}, "changes_of_bonds_with_those_moves": {"C#1–N#4": -0.13, "C#1–N#5": -0.1, "O#2–Si#6": 0.83, "O#2–Si#7": 0.84}, "isotopes_in_r²SCAN": [{"change": "¹³C in place of ¹²C at C#1", "wavenumber_cm⁻¹": 755, "shift_cm⁻¹": -3.5}, {"change": "¹⁸O in place of ¹⁶O at O#2", "wavenumber_cm⁻¹": 755, "shift_cm⁻¹": -3.4}], "by_method_cm⁻¹": {"r²SCAN": 758, "HSE06": 769, "PBEsol": 742, "RPBE": 742}, "methods'_range_as_%_of_their_mean": 3.6}], "light_atoms_in_r²SCAN": [{"atom": "C#1", "neighbours_Å": {"N#3": 1.376, "N#4": 1.405, "N#5": 1.405}, "principal_axes": [{"axis": "0.48 0.88 0.00", "force_constant_eV/Å²": 53.1, "own_wavenumber_cm⁻¹": 1097, "quartiles_cm⁻¹": [670, 1290, 1290]}, {"axis": "0.00 0.00 -1.00", "force_constant_eV/Å²": 46.8, "own_wavenumber_cm⁻¹": 1029, "quartiles_cm⁻¹": [610, 1210, 1210]}, {"axis": "0.88 -0.48 0.00", "force_constant_eV/Å²": 20.0, "own_wavenumber_cm⁻¹": 674, "quartiles_cm⁻¹": [530, 720, 760]}]}, {"atom": "O#2", "neighbours_Å": {"Si#6": 1.643, "Si#7": 1.645}, "angle_between_them_°": 131, "principal_axes": [{"axis": "-0.60 -0.80 0.00", "force_constant_eV/Å²": 45.2, "own_wavenumber_cm⁻¹": 877, "quartiles_cm⁻¹": [900, 940, 1020]}, {"axis": "-0.80 0.60 0.01", "force_constant_eV/Å²": 16.4, "own_wavenumber_cm⁻¹": 528, "quartiles_cm⁻¹": [310, 500, 700]}, {"axis": "0.01 -0.01 1.00", "force_constant_eV/Å²": 7.81, "own_wavenumber_cm⁻¹": 365, "quartiles_cm⁻¹": [270, 330, 410]}]}], "bonds_by_method_Å": {"mean from C#1 to N#3, N#4 and N#5": {"r²SCAN": 1.395, "HSE06": 1.39, "PBEsol": 1.392, "RPBE": 1.396}, "mean from O#2 to Si#6 and Si#7": {"r²SCAN": 1.644, "HSE06": 1.643, "PBEsol": 1.651, "RPBE": 1.653}}, "host_crystal": {"primitive_cell_Å": ["0.0000 0.0000 -2.9061", "3.8027 -6.5865 0.0000", "-7.6055 0.0000 0.0000"], "supercell_matrices": {"84 sites": [[2, 1, 0], [2, -1, -1], [-2, 0, -1]]}}, "run_times": ["r²SCAN relaxation, force constants and local modes, in VASP, in the small cell (84 atoms): 3,762 s on 16 vCPUs (AMD EPYC).", "HSE06 relaxation and displacements, in VASP, in the small cell (84 atoms): 1,618 s on 16 vCPUs (AMD EPYC).", "PBEsol relaxation and displacements, in VASP, in the small cell (84 atoms): 292 s on 16 vCPUs (AMD EPYC).", "RPBE relaxation and displacements, in VASP, in the small cell (84 atoms): 270 s on 16 vCPUs (AMD EPYC).", "r²SCAN single point at another spin, in VASP, in the small cell (84 atoms): 101 s on 16 vCPUs (Intel Xeon)."]}